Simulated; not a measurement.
{"formula": "K2ScP2S7", "space_group": "P-1", "property": "orbital make-up of the electronic states", "method": {"name": "r²SCAN+rVV10, with Löwdin's projections of the states", "program": "our DFT code", "known_error": "In our tests on 61 crystals, our DFT code and VASP agreed within 0.05 eV on a centre and 1 point on a share nine times in ten, but another choice of orbitals often changes a share by 10 to 60% of itself, and typically moves a centre by 0.1 eV, or by 0.3 for an early metal's d and 0.7 for a metal's p."}, "notes": ["Our DFT code projects the states on free atoms' orbitals, made orthogonal by Löwdin's method, and our own script averages over energy, so counts and shares are approximate.", "A shell's centre is the mean energy of the middle 80% of its filled states, over all its element's atoms, and its marks are the means around their 10% and 90% points. Its count includes its share of the bonds, so a formally empty shell has one too.", "Energies are from the valence-band top, and states are counted down to −17 eV. A shell may have gaps between its marks, so its centre is a mean and needn't be a level. Weight in a distant band can pull a mark far out, and the centre too.", "The shares of the highest filled and the lowest empty state are means over any states that are degenerate with them. Those within 0.3 eV can differ, since a flatter band nearby can outweigh that state.", "The rest of the states lies in shells that aren't named, such as most elements' outer s, or in no orbital, as between the atoms. Most metals' empty p shells aren't projected on, so their neighbours' counts and shares take in part of that weight.", "The d shell of Sc is wide enough to take in part of the neighbours' states, so its weight in the filled states can be too high.", "The remaining notes are on the crystal's structure and ground state.", "The gap in r²SCAN+rVV10 is typically 20 to 30% too narrow, by our tests."], "caution": "The crystal's structure or ground state is in some doubt; see the notes after the results.", "structure": {"cell": {"a": 6.434, "b": 8.708, "c": 11.736, "alpha": 79.66, "beta": 74.67, "gamma": 69.25}, "sites": [["K", "2i", 0.072, 0.1402, 0.3371], ["K", "2i", 0.1253, 0.2172, 0.9296], ["Sc", "2i", 0.3954, 0.5271, 0.3364], ["P", "2i", 0.307, 0.273, 0.5831], ["P", "2i", 0.4843, 0.6059, 0.9272], ["S", "2i", 0.0232, 0.2039, 0.6436], ["S", "2i", 0.2086, 0.4618, 0.1885], ["S", "2i", 0.2253, 0.5258, 0.5676], ["S", "2i", 0.2549, 0.5871, 0.8443], ["S", "2i", 0.3994, 0.8166, 0.9985], ["S", "2i", 0.4764, 0.2113, 0.4161], ["S", "2i", 0.4843, 0.8069, 0.2987]], "relaxed_in": "r²SCAN+rVV10", "starting_structure": "a guess, made by putting other elements into another crystal's structure, and relaxing or resizing it with learned potentials"}, "values": {"filled_shells": {"K 3p": {"electrons_per_atom": 6.0, "centre_eV": -12.82, "lower_mark_eV": -13.1, "upper_mark_eV": -12.4}, "Sc 3d": {"electrons_per_atom": 1.6, "centre_eV": null, "lower_mark_eV": null, "upper_mark_eV": -0.6}, "P 3p": {"electrons_per_atom": 2.9, "centre_eV": null, "lower_mark_eV": null, "upper_mark_eV": -3.3}, "S 3p": {"electrons_per_atom": 4.7, "centre_eV": -2.11, "lower_mark_eV": -5.5, "upper_mark_eV": -0.4}}, "shares_within_0.3_eV_of_the_valence_band_top_percent": {"S 3p": 95, "Sc 3d": 1, "P 3p": 1, "the rest": 3}, "shares_within_0.3_eV_of_the_conduction_band_bottom_percent": {"Sc 3d": 60, "S 3p": 19, "P 3p": 2, "the rest": 19}, "shares_of_the_highest_filled_state_percent": {"S 3p": 96, "Sc 3d": 1, "P 3p": 1, "the rest": 2}, "shares_of_the_lowest_empty_state_percent": {"Sc 3d": 58, "S 3p": 19, "P 3p": 2, "the rest": 21}}, "ground_state": {"method": "r²SCAN+rVV10", "program": "our DFT code", "energy_above_hull_meV_per_atom": 0, "magnetic_order": "none"}, "notes_on_the_results": {"notes": ["Part of Sc 3d lies far down, among the s bands, which pull its lower mark down to −8.8 eV, and can pull its centre too, which comes out at −2.26 eV, so neither is given as a value.", "Part of P 3p lies far down, among the s bands, which pull its lower mark down to −12.7 eV, and can pull its centre too, which comes out at −7.23 eV, so neither is given as a value.", "The highest energy at which K 3p holds most of the states is −12.66 eV, with no empty range between that and the next filled states.", "The remaining notes are on the crystal's structure and ground state.", "The crystal's relaxation moved far from the starting structure.", "The crystal's relaxation began in space group P1 with 24 atoms in the primitive cell, and ended within 0.03 Å of the higher symmetry of space group P-1."]}, "run_times": {"this_property": ["Our DFT code, r²SCAN+rVV10 single point with density of states (24 atoms, 45 k-points, 350-point k-mesh for the density of states): 1.8 min on 16 vCPUs (Intel Xeon)."]}}